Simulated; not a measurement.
{"series": "Co clusters on α-cristobalite SiO₂(101) with 4.9 single silanols per nm²", "what_changes": "the number of atoms", "about": "These values are gathered from the members' own records, and the series may have further members that aren't given here. A pair of members is compared in the methods that have both. The methods disagree on it if two put it in opposite orders, each by more than any stated margin, and it's otherwise too close to tell if one is within that margin. Signs are counted likewise. A percentage is null where the mean size is within the margin. Agreement between methods doesn't show that they're right.", "quantities": [{"quantity": "heaped less flat, for the whole cluster (positive if flat is lower), in eV", "methods_and_checks": ["Slab DFT in our DFT code, on the lowest flat and heaped clusters that a search with learned potentials and DFT found. Each semilocal method relaxed those, and any hybrid's or VASP's values are single points. A positive binding is a gain. One that breaks or much stretches a bond of the slab counts as reacted, and is used only where no other was found, or where most clusters react. A cluster is heaped if an atom sits on top of others, or stands over 1.2 Å above one and clearly further from the slab, so an upright one counts. Any other is called flat, and can be tilted, puckered or even three-dimensional. Either may be a saddle. This method missed our own marks against measurements. In r²SCAN+rVV10, dimers' binding on metals had a median error of 47% (0.09 eV; always guessing the measured median gives 34%), too strong in 6 of 14, with the right sign in 10 of 11 changes over 0.1 eV. Lone atoms' binding, nearly all on metals, had a median error of 26% (0.53 eV; always guessing the measured median gives 15%), too strong in 21 of 26, with the right sign in 48 of 62 changes over 0.1 eV. Whether the flat cluster of six is the lower gave the observed wetting in 50 of 59 pairs, and wrongly said 'wets' in 9 and 'does not wet' in 0, while guessing that metals alone are wetted gets 50. No nitride, silica or passivated face was among these. The search can miss a form's lowest cluster, and the slab, its mesh or a sheet's cell can be too small. A search of twice the effort from another seed, on 25 random pairs whose surface mostly stays intact, ended over 0.1 eV lower for 8 of 129 structures and as much higher for 1 (by at most 1.2 eV, or 11% of that one's binding against free atoms). It found 6 forms that the first hadn't, and missed 3. With a denser mesh (and a metal one layer thicker) or a wider sheet, the binding per atom of 12 clusters of four against free atoms moved by at most 0.09 eV (2%). Heaped less flat moved by at most 0.11 eV (10% of its mean size), but for one case whose new search missed the lowest heap, by 2.0 eV."], "members": [{"member": "2 atoms", "note": "Its own record lists doubts.", "r²SCAN+rVV10": -0.13, "PBEsol": -0.24, "rev-vdW-DF2": -0.23, "HSE06+D3(BJ)": -0.14}, {"member": "3 atoms", "note": "A reacted structure lies 2.0 eV lower in r²SCAN+rVV10. Its own record lists doubts.", "r²SCAN+rVV10": -0.09, "PBEsol": -0.14, "rev-vdW-DF2": -0.3}, {"member": "4 atoms", "note": "Its flat form's atoms differ in height by 1.2 Å, so that form isn't a level layer. A reacted structure lies 1.8 eV lower in r²SCAN+rVV10. Its own record lists doubts.", "r²SCAN+rVV10": -0.29, "PBEsol": -0.7, "rev-vdW-DF2": -0.56, "HSE06+D3(BJ)": 0.04}, {"member": "5 atoms", "note": "Its flat form's atoms differ in height by 1.0 Å, so that form isn't a level layer. Its own record lists doubts.", "r²SCAN+rVV10": -0.75, "rev-vdW-DF2": -0.99}], "agreement": {"margin": 0.05, "all methods": {"on_each_member's_sign": {"agree": 3, "disagree": 0, "too_close_to_tell": 1}, "on_each_pair's_order": {"agree": 4, "disagree": 2}}, "rev-vdW-DF2 against r²SCAN+rVV10": {"on_each_member's_sign": {"agree": 4, "disagree": 0}, "on_each_pair's_order": {"agree": 5, "disagree": 0, "too_close_to_tell": 1}, "mean_difference": -0.205, "mean_absolute_difference_as_percent_of_the_mean_size": 65.1, "mean_absolute_difference_in_changes_between_members_as_percent_of_their_mean_size": 25.2}, "PBEsol against r²SCAN+rVV10": {"on_each_member's_sign": {"agree": 3, "disagree": 0}, "on_each_pair's_order": {"agree": 2, "disagree": 0, "too_close_to_tell": 1}, "mean_difference": -0.19, "mean_absolute_difference_as_percent_of_the_mean_size": 111.8, "mean_absolute_difference_in_changes_between_members_as_percent_of_their_mean_size": 180.0}, "HSE06+D3(BJ) against r²SCAN+rVV10": {"on_each_member's_sign": {"agree": 1, "disagree": 0, "too_close_to_tell": 1}, "on_each_pair's_order": {"agree": 0, "disagree": 1}, "mean_difference": 0.16, "mean_absolute_difference_as_percent_of_the_mean_size": 81.0, "mean_absolute_difference_in_changes_between_members_as_percent_of_their_mean_size": 212.5}}}, {"quantity": "binding of the last atom, against a lone adatom, in eV", "methods_and_checks": ["Slab DFT in our DFT code, on the lowest flat and heaped clusters that a search with learned potentials and DFT found. Each semilocal method relaxed those, and any hybrid's or VASP's values are single points. A positive binding is a gain. One that breaks or much stretches a bond of the slab counts as reacted, and is used only where no other was found, or where most clusters react. A cluster is heaped if an atom sits on top of others, or stands over 1.2 Å above one and clearly further from the slab, so an upright one counts. Any other is called flat, and can be tilted, puckered or even three-dimensional. Either may be a saddle. This method missed our own marks against measurements. In r²SCAN+rVV10, dimers' binding on metals had a median error of 47% (0.09 eV; always guessing the measured median gives 34%), too strong in 6 of 14, with the right sign in 10 of 11 changes over 0.1 eV. Lone atoms' binding, nearly all on metals, had a median error of 26% (0.53 eV; always guessing the measured median gives 15%), too strong in 21 of 26, with the right sign in 48 of 62 changes over 0.1 eV. Whether the flat cluster of six is the lower gave the observed wetting in 50 of 59 pairs, and wrongly said 'wets' in 9 and 'does not wet' in 0, while guessing that metals alone are wetted gets 50. No nitride, silica or passivated face was among these. The search can miss a form's lowest cluster, and the slab, its mesh or a sheet's cell can be too small. A search of twice the effort from another seed, on 25 random pairs whose surface mostly stays intact, ended over 0.1 eV lower for 8 of 129 structures and as much higher for 1 (by at most 1.2 eV, or 11% of that one's binding against free atoms). It found 6 forms that the first hadn't, and missed 3. With a denser mesh (and a metal one layer thicker) or a wider sheet, the binding per atom of 12 clusters of four against free atoms moved by at most 0.09 eV (2%). Heaped less flat moved by at most 0.11 eV (10% of its mean size), but for one case whose new search missed the lowest heap, by 2.0 eV."], "members": [{"member": "2 atoms", "note": "Its own record lists doubts.", "r²SCAN+rVV10": 1.75, "PBEsol": 2.9, "rev-vdW-DF2": 2.51, "HSE06+D3(BJ)": 1.22}, {"member": "3 atoms", "note": "A reacted structure lies 2.0 eV lower in r²SCAN+rVV10. Its own record lists doubts.", "r²SCAN+rVV10": 1.41, "PBEsol": 2.56, "rev-vdW-DF2": 2.25}, {"member": "4 atoms", "note": "Its flat form's atoms differ in height by 1.2 Å, so that form isn't a level layer. A reacted structure lies 1.8 eV lower in r²SCAN+rVV10. Its own record lists doubts.", "r²SCAN+rVV10": 2.43, "PBEsol": 3.18, "rev-vdW-DF2": 2.83}, {"member": "5 atoms", "note": "Its flat form's atoms differ in height by 1.0 Å, so that form isn't a level layer. Its own record lists doubts.", "r²SCAN+rVV10": 2.34, "PBEsol": 3.04, "rev-vdW-DF2": 2.63}, {"member": "6 atoms", "note": "Its flat form's atoms differ in height by 1.1 Å, so that form isn't a level layer. A reacted structure lies 0.5 eV lower in r²SCAN+rVV10. Its own record lists doubts.", "r²SCAN+rVV10": 3.0, "PBEsol": 4.4, "rev-vdW-DF2": 3.88}], "agreement": {"margin": 0.05, "all methods": {"on_each_member's_sign": {"agree": 5, "disagree": 0}, "on_each_pair's_order": {"agree": 10, "disagree": 0}}, "PBEsol against r²SCAN+rVV10": {"on_each_member's_sign": {"agree": 5, "disagree": 0}, "on_each_pair's_order": {"agree": 10, "disagree": 0}, "mean_difference": 1.03, "mean_absolute_difference_as_percent_of_the_mean_size": 47.1, "mean_absolute_difference_in_changes_between_members_as_percent_of_their_mean_size": 46.6}, "rev-vdW-DF2 against r²SCAN+rVV10": {"on_each_member's_sign": {"agree": 5, "disagree": 0}, "on_each_pair's_order": {"agree": 10, "disagree": 0}, "mean_difference": 0.634, "mean_absolute_difference_as_percent_of_the_mean_size": 29.0, "mean_absolute_difference_in_changes_between_members_as_percent_of_their_mean_size": 42.0}}}, {"quantity": "energy per atom over the bulk metal, in eV", "methods_and_checks": ["Slab DFT in our DFT code, on the lowest flat and heaped clusters that a search with learned potentials and DFT found. Each semilocal method relaxed those, and any hybrid's or VASP's values are single points. A positive binding is a gain. One that breaks or much stretches a bond of the slab counts as reacted, and is used only where no other was found, or where most clusters react. A cluster is heaped if an atom sits on top of others, or stands over 1.2 Å above one and clearly further from the slab, so an upright one counts. Any other is called flat, and can be tilted, puckered or even three-dimensional. Either may be a saddle. This method missed our own marks against measurements. In r²SCAN+rVV10, dimers' binding on metals had a median error of 47% (0.09 eV; always guessing the measured median gives 34%), too strong in 6 of 14, with the right sign in 10 of 11 changes over 0.1 eV. Lone atoms' binding, nearly all on metals, had a median error of 26% (0.53 eV; always guessing the measured median gives 15%), too strong in 21 of 26, with the right sign in 48 of 62 changes over 0.1 eV. Whether the flat cluster of six is the lower gave the observed wetting in 50 of 59 pairs, and wrongly said 'wets' in 9 and 'does not wet' in 0, while guessing that metals alone are wetted gets 50. No nitride, silica or passivated face was among these. The search can miss a form's lowest cluster, and the slab, its mesh or a sheet's cell can be too small. A search of twice the effort from another seed, on 25 random pairs whose surface mostly stays intact, ended over 0.1 eV lower for 8 of 129 structures and as much higher for 1 (by at most 1.2 eV, or 11% of that one's binding against free atoms). It found 6 forms that the first hadn't, and missed 3. With a denser mesh (and a metal one layer thicker) or a wider sheet, the binding per atom of 12 clusters of four against free atoms moved by at most 0.09 eV (2%). Heaped less flat moved by at most 0.11 eV (10% of its mean size), but for one case whose new search missed the lowest heap, by 2.0 eV."], "members": [{"member": "2 atoms", "note": "Its own record lists doubts.", "r²SCAN+rVV10": 3.18, "PBEsol": 3.56, "rev-vdW-DF2": 3.27}, {"member": "3 atoms", "note": "A reacted structure lies 2.0 eV lower in r²SCAN+rVV10. Its own record lists doubts.", "r²SCAN+rVV10": 3.0, "PBEsol": 3.19, "rev-vdW-DF2": 2.94}, {"member": "4 atoms", "note": "Its flat form's atoms differ in height by 1.2 Å, so that form isn't a level layer. A reacted structure lies 1.8 eV lower in r²SCAN+rVV10. Its own record lists doubts.", "r²SCAN+rVV10": 2.65, "PBEsol": 2.85, "rev-vdW-DF2": 2.63}, {"member": "5 atoms", "note": "Its flat form's atoms differ in height by 1.0 Å, so that form isn't a level layer. Its own record lists doubts.", "r²SCAN+rVV10": 2.47, "PBEsol": 2.68, "rev-vdW-DF2": 2.48}, {"member": "6 atoms", "note": "Its flat form's atoms differ in height by 1.1 Å, so that form isn't a level layer. A reacted structure lies 0.5 eV lower in r²SCAN+rVV10. Its own record lists doubts.", "r²SCAN+rVV10": 2.23, "PBEsol": 2.33, "rev-vdW-DF2": 2.17}], "agreement": {"margin": 0.04, "all methods": {"on_each_member's_sign": {"agree": 5, "disagree": 0}, "on_each_pair's_order": {"agree": 10, "disagree": 0}}, "PBEsol against r²SCAN+rVV10": {"on_each_member's_sign": {"agree": 5, "disagree": 0}, "on_each_pair's_order": {"agree": 10, "disagree": 0}, "mean_difference": 0.216, "mean_absolute_difference_as_percent_of_the_mean_size": 8.0, "mean_absolute_difference_in_changes_between_members_as_percent_of_their_mean_size": 23.9}, "rev-vdW-DF2 against r²SCAN+rVV10": {"on_each_member's_sign": {"agree": 5, "disagree": 0}, "on_each_pair's_order": {"agree": 10, "disagree": 0}, "mean_difference": -0.008, "mean_absolute_difference_as_percent_of_the_mean_size": 1.8, "mean_absolute_difference_in_changes_between_members_as_percent_of_their_mean_size": 15.2}}}]}